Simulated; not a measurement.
{"formula": "K2ReO3", "space_group": "P6_3/mcm", "property": "band gap", "method": {"name": "HSE06, without phonons or spin–orbit coupling, but for the values that name the coupling", "program": "dft", "known_error": "In our tests on 25 oxides of early transition metals to which it gave 2 to 4 eV, HSE06 missed the measured gap, mostly an edge of absorption, by 0.4 eV on average, and was usually too wide."}, "notes": ["The change that spin–orbit coupling makes to the gap is from HSE06 made self-consistent with it."], "values": {"band_gap_eV": 3.32, "gap_type": "indirect", "valence_top_at": "M", "conduction_bottom_at": "Γ", "least_direct_gap_eV": 3.39, "least_direct_gap_at": "M", "band_gap_with_spin_orbit_eV": 3.09, "gap_type_with_spin_orbit": "indirect, but nearly direct", "least_direct_gap_with_spin_orbit_eV": 3.1}, "structure": {"cell": {"a": 6.09, "c": 13.394}, "sites": [["K", "4c", "1/3", "2/3", 0.25], ["K", "4d", "1/3", "2/3", 0], ["Re", "4e", 0, 0, 0.1628], ["O", "12k", 0.2879, 0, 0.1281]], "relaxed_in": "r²SCAN", "starting_structure": "a guess, made by putting other elements into another crystal's structure, and relaxing or resizing it with learned potentials"}, "ground_state": {"method": "r²SCAN", "program": "dft", "energy_above_hull_meV_per_atom": 0, "band_gap_eV": 2.59, "band_gap_with_spin_orbit_eV": 2.36, "magnetic_order": "none"}, "run_times": {"this_property": ["HSE06 single point with band energies, 2 runs (24 atoms): 17 s (32 k-points, bands at 2 k-points) and 26 s (18 k-points, bands at 1 k-point) on 16 vCPUs.", "HSE06+SOC single point with band energies (24 atoms, 18 k-points, bands at 1 k-point): 1.7 min on 32 vCPUs (Intel Xeon).", "Together these used 67 vCPU-minutes."]}}